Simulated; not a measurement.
{"series": "Adsorption of oxidants on GaN(0001), with OH on three in four of the top Ga atoms and H₂O on the rest", "what_changes": "the oxidant", "about": "These values are gathered from the members' own records, and the series may have further members that aren't given here. A pair of members is compared in the methods that have both. The methods disagree on it if two put it in opposite orders, each by more than any stated margin, and it's otherwise too close to tell if one is within that margin. Signs are counted likewise. A percentage is null where the mean size is within the margin. Agreement between methods doesn't show that they're right.", "quantities": [{"quantity": "adsorption energy, in eV", "methods_and_checks": ["Plane-wave PAW DFT, with one adsorbate in a periodic slab's cell. A learned potential proposed the poses, r²SCAN+rVV10 relaxed the best, and the other functionals took its lowest structure, which they relaxed again on metals and left as it was elsewhere, so another form may be lower in them. Each value is for the lowest structure found in which the adsorbate stays whole, counted from the clean slab and the free adsorbate, and is negative for binding. A member that reacted in every start, or in effect in its lowest structure, is missing. Reactions weren't searched for and no barrier was calculated, so a member with no remark on a lower product may be only metastable too. Members can also differ in their cell, as each one's coverage shows, and unlike surfaces in their slab's thickness and in how fully they're ended."], "members": [{"member": "H2O", "note": "1.0 per nm²; hydrogen-bonded, with 1 O–H bond of the slab opened; counted from a metastable form of the clean slab; its class is unchecked against measurements", "r²SCAN+rVV10": -0.82, "rev-vdW-DF2": -0.75, "RPBE-D3": -0.65, "HSE06-D3": -0.77, "ωB97M-V": -0.63}, {"member": "H2O2", "note": "1.0 per nm²; hydrogen-bonded; counted from a metastable form of the clean slab; the search also met a lower product of a reaction, at -1.04 eV in r²SCAN+rVV10; its class is unchecked against measurements", "r²SCAN+rVV10": -0.89, "rev-vdW-DF2": -0.79, "RPBE-D3": -0.69, "HSE06-D3": -0.81, "ωB97M-V": -0.71}, {"member": "O2", "note": "1.0 per nm²; no bond to the surface; counted from a metastable form of the clean slab; its class is unchecked against measurements", "r²SCAN+rVV10": -0.13, "rev-vdW-DF2": -0.09, "RPBE-D3": -0.1, "HSE06-D3": -0.1, "ωB97M-V": -0.11}, {"member": "O3", "note": "1.0 per nm²; hydrogen-bonded; counted from a metastable form of the clean slab; its class is unchecked against measurements", "r²SCAN+rVV10": -0.32, "rev-vdW-DF2": -0.27, "RPBE-D3": -0.21, "HSE06-D3": -0.2, "ωB97M-V": -0.22}, {"member": "N2O", "note": "1.0 per nm²; hydrogen-bonded; counted from a metastable form of the clean slab; its class is unchecked against measurements", "r²SCAN+rVV10": -0.28, "rev-vdW-DF2": -0.22, "RPBE-D3": -0.2, "HSE06-D3": -0.25, "ωB97M-V": -0.25}, {"member": "CO2", "note": "1.0 per nm²; hydrogen-bonded; counted from a metastable form of the clean slab; the search also met a lower product of a reaction, at -0.53 eV in r²SCAN+rVV10; its class is unchecked against measurements", "r²SCAN+rVV10": -0.31, "rev-vdW-DF2": -0.25, "RPBE-D3": -0.23, "HSE06-D3": -0.28, "ωB97M-V": -0.3}], "agreement": {"margin": 0.05, "all methods": {"on_each_member's_sign": {"agree": 6, "disagree": 0}, "on_each_pair's_order": {"agree": 11, "disagree": 0, "too_close_to_tell": 4}}, "rev-vdW-DF2 against r²SCAN+rVV10": {"on_each_member's_sign": {"agree": 6, "disagree": 0}, "on_each_pair's_order": {"agree": 11, "disagree": 0, "too_close_to_tell": 4}, "mean_difference": 0.0633, "mean_absolute_difference_as_percent_of_the_mean_size": 13.8, "mean_absolute_difference_in_changes_between_members_as_percent_of_their_mean_size": 6.6}, "RPBE-D3 against r²SCAN+rVV10": {"on_each_member's_sign": {"agree": 6, "disagree": 0}, "on_each_pair's_order": {"agree": 11, "disagree": 0, "too_close_to_tell": 4}, "mean_difference": 0.112, "mean_absolute_difference_as_percent_of_the_mean_size": 24.4, "mean_absolute_difference_in_changes_between_members_as_percent_of_their_mean_size": 21.2}, "HSE06-D3 against r²SCAN+rVV10": {"on_each_member's_sign": {"agree": 6, "disagree": 0}, "on_each_pair's_order": {"agree": 11, "disagree": 0, "too_close_to_tell": 4}, "mean_difference": 0.0567, "mean_absolute_difference_as_percent_of_the_mean_size": 12.4, "mean_absolute_difference_in_changes_between_members_as_percent_of_their_mean_size": 11.4}, "ωB97M-V against r²SCAN+rVV10": {"on_each_member's_sign": {"agree": 6, "disagree": 0}, "on_each_pair's_order": {"agree": 12, "disagree": 0, "too_close_to_tell": 3}, "mean_difference": 0.0883, "mean_absolute_difference_as_percent_of_the_mean_size": 19.3, "mean_absolute_difference_in_changes_between_members_as_percent_of_their_mean_size": 26.7}}}]}